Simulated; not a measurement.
{"material": "P-1 Ca₂V₂O₇(101) on P6₃mc CuI(11-20)", "family": "junctions of semiconductors and insulators", "design": {"substrate": "CuI P6_3mc", "film": "Ca2V2O7", "fit": 1}, "method": "One abrupt interface between two stoichiometric slabs in vacuum, at 0 K, with the film strained to the substrate. Indices are on the axes of each space group's standard setting. Each crystal was relaxed beforehand in r²SCAN+rVV10 in VASP. The learned potential PET-MAD ranked its faces and endings, and with D3 chose the arrangement, and but for magnetic metals and some other magnets set the film's thinning and inner displacements and each slab's far face, which DFT holds as they are. r²SCAN+rVV10 in our DFT code (PAW, 480 eV, dipole correction) relaxed up to 6 Å on each side of the interface, and the same atoms of each slab alone, for up to three pairs of endings. The values are those of the pair with the highest work of separation less the cost of its two cuts, which is the potential's less what the bare slabs gain in DFT. Band edges are those of the unstrained bulk crystals in HSE06, plus any spin–orbit shift from r²SCAN in VASP, lined up by the atoms' potentials in each slab's middle, and followed to the interface along any field there.", "check_against_measurements": {"summary": "The valence offsets were compared with published measurements on 103 pairs, whatever face was measured, and the conduction offsets on 40, many of them derived from measured gaps. They were 0.91 and 0.93 eV off (root mean square). Half of the valence offsets were within 0.38 eV, but 19 missed by over 1 eV, and the worst by 3.9 eV. Sorted afterwards, those with a face that is said to be made neutral by a partly filled plane, or with a warning of a field, did no better than predicting no change, and those with a gap of over 6 eV were about 1.2 eV off. The work and the dipole are unchecked. About a fifth of the library was added after this comparison: most of its magnets, ordered alloys and semimetals, every crystal of over 24 atoms, and those with Pr, Nd or a noble gas.", "properties": {"valence offset": {"bar": "missed, with a mean error in a change of 0.92 eV, against a bar of 0.35 and 1.76 for predicting no change", "least_change_taken_as_resolved": "0.95 eV"}, "conduction offset": {"bar": "missed, with a mean error in a change of 0.70 eV, against a bar of 0.35 and 1.42 for predicting no change", "least_change_taken_as_resolved": "0.95 eV"}}}, "warnings": ["Nothing tests how far the two crystals would react in time, or whether this interface could be grown. Other faces, endings or oxygen contents can give very different values."], "caution": "Some of these results are doubtful; see the notes after them.", "substrate": {"formula": "CuI", "space_group": "P6_3mc", "lattice_lengths_A": [4.216, 4.216, 6.964], "face": "(11-20)", "cells_in_the_ending": 1, "outer_planes_before_relaxing": "Cu₂I₂, Cu₂I₂ at 2.1 Å", "on_the_relaxed_bare_face": "each element's outermost atom lies at a depth of 0.0 Å for I and 1.3 Å for Cu", "hse06_gap_eV": 2.59, "r2scan_rvv10_gap_without_spin_orbit_coupling_eV": 1.72, "spin_orbit_coupling_included": true, "bare_ionisation_energy_eV": 5.42, "bare_electron_affinity_eV": 2.82}, "film": {"formula": "Ca2V2O7", "space_group": "P-1", "lattice_lengths_A": [6.649, 6.915, 6.995], "face": "(101)", "cells_in_the_ending": 1, "outer_planes_before_relaxing": "CaO, V at 0.8 Å, O₂ at 1.3 Å, O₂ at 2.0 Å", "on_the_relaxed_bare_face": "each element's outermost atom lies at a depth of 0.0 Å for O, 0.6 Å for Ca and 1.1 Å for V", "note": "The lattice lengths are the unstrained crystal's, and the bare levels the strained film's.", "hse06_gap_eV": 4.51, "r2scan_rvv10_gap_without_spin_orbit_coupling_eV": 3.19, "spin_orbit_coupling_included": false, "bare_ionisation_energy_eV": 7.4, "bare_electron_affinity_eV": 2.89}, "fit": "1 cell of Ca₂V₂O₇(101) on 1 of CuI(11-20), with [010] along [0001], in 50.9 Å² and 124 atoms; the film is strained by +3.2% and −1.3% in the plane and −0.7% along its normal", "values": {"valence_offset_eV": -2.64, "conduction_offset_eV": -0.73, "work_of_separation_J_per_m2": 0.43, "shortest_distance_across_A": 1.97, "interface_dipole_eV": -0.66, "alignment": "staggered (type II), with the lower conduction edge in Ca₂V₂O₇ and the higher valence edge in CuI"}, "standard_errors": {}, "definitions": {"valence_offset_eV": "The film's valence edge less the substrate's.", "conduction_offset_eV": "The film's conduction edge less the substrate's.", "work_of_separation_J_per_m2": "The energy to part the interface into two relaxed slabs, with the film still strained.", "shortest_distance_across_A": "The shortest distance between an atom of the substrate and one of the film.", "interface_dipole_eV": "How far joining raises the film's levels against the substrate's, from where a common vacuum level puts them."}, "search": ["the learned potential PET-MAD, with D3's dispersion, relaxed 32 placings, and has a work of separation of 0.46 J/m² for this one", "CuI ends, before relaxing and in one cell of its face, in Cu₂I₂, Cu₂I₂ at 2.1 Å", "Ca₂V₂O₇ ends, before relaxing and in one cell of its face, in CaO, V at 0.8 Å, O₂ at 1.3 Å, O₂ at 2.0 Å"], "other_endings": [], "bonding": "shortest distance across 1.97 Å (O–Cu, the film's atom first); contacts within 1.17 times their covalent radii and 0.7 Å of both atoms' shortest: O–Cu 2.0 per nm² at 1.97 Å, Ca–I 2.0 per nm² at 3.21 Å", "structure": {"cell_A": [[6.964, 0.0, 0.0], [0.0, 7.302, 0.0], [0.0, 0.0, 56.0]], "symbols": "Cu Cu I I Cu Cu I I Cu Cu I I Cu Cu I I Cu Cu I I Cu Cu I I Cu Cu I I Cu Cu I I Cu Cu I I O Ca V O O O O O Ca O V V O Ca O O O O O O V Ca Ca V O O O O O O Ca O V V O Ca O O O O O O V Ca Ca V O O O O O O Ca O V V O Ca O O O O O O V Ca Ca V O O O O O O Ca O V V O Ca O O O O O V Ca O", "substrate_atoms": 36, "positions_from_the_learned_potential_A": [[6.94, 4.19, 8.2], [3.45, 3.12, 8.18], [4.8, 4.86, 6.93], [1.31, 2.45, 6.92], [0.1, 1.65, 8.98], [3.58, 5.67, 8.98], [4.59, 1.03, 9.14], [1.11, 6.29, 9.14], [0.1, 4.87, 11.0], [3.58, 2.44, 11.0], [4.48, 4.84, 11.26], [1.0, 2.47, 11.26], [0.0, 1.22, 13.29], [3.48, 6.09, 13.29], [4.38, 1.22, 13.29], [0.9, 6.09, 13.29], [0.0, 4.87, 15.39], [3.48, 2.43, 15.39], [4.38, 4.87, 15.39], [0.9, 2.43, 15.39], [0.0, 1.22, 17.5], [3.48, 6.09, 17.5], [4.38, 1.22, 17.5], [0.9, 6.09, 17.5], [0.02, 4.86, 19.61], [3.51, 2.38, 19.71], [4.41, 4.81, 19.54], [0.92, 2.43, 19.63], [0.37, 1.35, 21.93], [3.49, 5.99, 21.67], [4.54, 1.08, 21.68], [0.92, 6.1, 21.69], [0.08, 4.85, 23.85], [2.97, 2.55, 22.96], [4.36, 4.65, 23.66], [0.81, 2.4, 24.19], [1.75, 1.47, 49.08], [6.57, 1.38, 48.36], [2.94, 1.73, 47.93], [4.37, 0.78, 48.1], [3.27, 3.32, 47.69], [6.65, 3.08, 46.99], [6.88, 6.97, 46.9], [2.18, 1.34, 46.3], [4.67, 6.72, 46.13], [2.38, 5.92, 46.09], [1.28, 7.16, 45.89], [6.0, 3.17, 45.46], [4.93, 4.49, 45.38], [2.62, 3.7, 45.38], [5.11, 1.69, 45.08], [0.37, 3.44, 44.38], [0.74, 7.26, 44.3], [4.55, 6.83, 43.84], [3.01, 2.27, 43.58], [2.49, 5.09, 43.34], [4.32, 1.27, 43.26], [0.13, 5.42, 43.03], [0.92, 1.7, 42.71], [3.67, 5.86, 42.47], [5.54, 1.99, 42.4], [5.02, 4.9, 42.16], [3.41, 0.31, 41.91], [0.33, 7.11, 41.39], [0.66, 3.69, 41.33], [2.86, 5.44, 40.68], [5.4, 3.41, 40.45], [3.08, 2.73, 40.39], [1.98, 4.0, 40.25], [6.69, 7.14, 39.79], [5.59, 1.1, 39.65], [3.27, 0.43, 39.6], [5.8, 5.7, 39.36], [1.05, 0.14, 38.71], [1.37, 4.02, 38.66], [5.25, 3.53, 38.13], [3.65, 6.23, 37.89], [3.13, 1.85, 37.65], [4.99, 5.28, 37.57], [0.79, 2.13, 37.33], [1.58, 5.71, 37.01], [4.34, 2.57, 36.77], [6.2, 6.0, 36.69], [5.68, 1.61, 36.45], [4.08, 4.32, 36.21], [0.99, 3.82, 35.68], [1.32, 0.4, 35.63], [3.52, 2.15, 34.98], [6.06, 0.12, 34.74], [3.75, 6.75, 34.69], [2.65, 0.71, 34.55], [0.39, 3.85, 34.09], [6.25, 5.12, 33.95], [3.94, 4.44, 33.89], [6.47, 2.41, 33.66], [1.71, 4.15, 33.0], [2.04, 0.73, 32.95], [5.91, 0.24, 32.43], [4.31, 2.94, 32.19], [3.79, 5.86, 31.94], [5.65, 1.99, 31.87], [1.45, 6.14, 31.63], [2.21, 2.49, 31.37], [5.01, 6.58, 31.09], [6.84, 2.75, 31.0], [6.32, 5.59, 30.77], [4.79, 1.02, 30.49], [1.66, 0.64, 30.0], [1.98, 4.44, 29.95], [4.21, 6.16, 29.27], [6.68, 4.11, 29.02], [4.36, 3.36, 28.97], [3.31, 4.7, 28.87], [1.09, 0.69, 28.43], [6.93, 1.91, 28.21], [4.59, 1.15, 28.24], [0.21, 6.47, 28.05], [2.42, 0.86, 27.37], [2.68, 4.82, 27.33], [5.94, 4.52, 26.76], [4.99, 7.09, 26.3], [6.36, 6.07, 26.48], [2.79, 6.45, 25.88], [0.57, 6.19, 25.21]], "relaxed_positions_A": [[6.94, 4.19, 8.2], [3.45, 3.12, 8.18], [4.8, 4.86, 6.93], [1.31, 2.45, 6.92], [0.1, 1.65, 8.98], [3.58, 5.67, 8.98], [4.59, 1.03, 9.14], [1.11, 6.29, 9.14], [0.1, 4.87, 11.0], [3.58, 2.44, 11.0], [4.48, 4.84, 11.26], [1.0, 2.47, 11.26], [0.0, 1.22, 13.29], [3.48, 6.09, 13.29], [4.38, 1.22, 13.29], [0.9, 6.09, 13.29], [0.0, 4.87, 15.39], [3.48, 2.43, 15.39], [4.38, 4.87, 15.39], [0.9, 2.43, 15.39], [0.0, 1.22, 17.5], [3.48, 6.09, 17.5], [4.38, 1.22, 17.5], [0.9, 6.09, 17.5], [0.02, 4.85, 19.6], [3.49, 2.38, 19.66], [4.4, 4.81, 19.55], [0.91, 2.42, 19.65], [0.16, 1.3, 21.88], [3.47, 5.98, 21.64], [4.46, 1.09, 21.69], [0.9, 6.1, 21.69], [0.1, 4.87, 23.83], [3.04, 2.62, 23.08], [4.39, 4.71, 23.68], [0.8, 2.38, 24.12], [1.74, 1.47, 49.08], [6.57, 1.38, 48.36], [2.93, 1.73, 47.93], [4.37, 0.78, 48.11], [3.27, 3.32, 47.69], [6.65, 3.08, 46.99], [6.88, 6.97, 46.9], [2.18, 1.34, 46.3], [4.67, 6.72, 46.13], [2.37, 5.91, 46.09], [1.27, 7.16, 45.9], [5.99, 3.17, 45.46], [4.93, 4.48, 45.38], [2.62, 3.7, 45.38], [5.11, 1.69, 45.08], [0.36, 3.43, 44.38], [0.73, 7.26, 44.3], [4.55, 6.83, 43.84], [3.01, 2.27, 43.58], [2.49, 5.09, 43.34], [4.31, 1.27, 43.26], [0.12, 5.42, 43.04], [0.91, 1.7, 42.71], [3.67, 5.86, 42.47], [5.53, 1.98, 42.4], [5.01, 4.9, 42.16], [3.41, 0.31, 41.91], [0.33, 7.11, 41.39], [0.65, 3.69, 41.34], [2.86, 5.44, 40.68], [5.39, 3.41, 40.45], [3.08, 2.73, 40.39], [1.98, 4.0, 40.25], [6.68, 7.14, 39.79], [5.58, 1.1, 39.65], [3.27, 0.43, 39.6], [5.8, 5.7, 39.37], [1.04, 0.14, 38.71], [1.37, 4.02, 38.66], [5.24, 3.53, 38.13], [3.64, 6.23, 37.89], [3.13, 1.85, 37.65], [4.99, 5.27, 37.57], [0.79, 2.13, 37.33], [1.58, 5.71, 37.01], [4.33, 2.57, 36.77], [6.2, 6.0, 36.69], [5.68, 1.61, 36.45], [4.07, 4.32, 36.21], [0.99, 3.81, 35.68], [1.32, 0.4, 35.63], [3.52, 2.15, 34.98], [6.06, 0.12, 34.74], [3.74, 6.74, 34.69], [2.64, 0.7, 34.55], [0.38, 3.85, 34.09], [6.25, 5.11, 33.95], [3.93, 4.44, 33.89], [6.46, 2.41, 33.66], [1.71, 4.15, 33.0], [2.03, 0.73, 32.95], [5.91, 0.24, 32.43], [4.31, 2.94, 32.19], [3.79, 5.86, 31.95], [5.65, 1.98, 31.87], [1.45, 6.14, 31.63], [2.23, 2.49, 31.33], [5.01, 6.57, 31.08], [6.84, 2.75, 31.01], [6.33, 5.58, 30.79], [4.79, 1.02, 30.5], [1.66, 0.62, 30.03], [1.97, 4.45, 29.94], [4.22, 6.17, 29.28], [6.68, 4.12, 29.04], [4.33, 3.36, 28.97], [3.31, 4.72, 28.86], [1.1, 0.68, 28.44], [6.95, 1.92, 28.24], [4.62, 1.15, 28.22], [0.19, 6.49, 28.07], [2.43, 0.84, 27.39], [2.69, 4.88, 27.33], [5.93, 4.5, 26.8], [5.0, 7.09, 26.31], [6.35, 6.05, 26.49], [2.8, 6.49, 25.81], [0.58, 6.14, 25.25]], "largest_force_eV_per_A": 0.053}, "notes_on_the_results": {"warnings": ["Alone, the slab of CuI has rearranged, moving an atom of Cu by 1.4 Å. Its bare levels are that slab's, and the work is measured against it."]}, "run_times": ["structure search with the learned potential PET-MAD and D3 (124 atoms): 449 s on 16 vCPUs (AMD EPYC).", "r²SCAN+rVV10 potentials and edges of a bulk crystal in our DFT code, 2 runs (4 to 22 atoms): 6 to 8 s each on 16 vCPUs (AMD EPYC).", "HSE06 band edges of a bulk crystal in our DFT code (4 atoms): 8 s on 16 vCPUs (AMD EPYC).", "HSE06 band edges of a bulk crystal in our DFT code (22 atoms): 12 s on 60 vCPUs (AMD EPYC).", "r²SCAN+rVV10 relaxation of a slab in our DFT code, 3 runs (36 to 124 atoms): 26 to 317 s each on 16 vCPUs (AMD EPYC).", "r²SCAN+rVV10 single point of a slab in our DFT code, 3 runs (36 to 124 atoms): 47 to 574 s each on 16 vCPUs (AMD EPYC, Intel Xeon)."]}